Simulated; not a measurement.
{"material": "Im-3m Cs(110) on F-43m AlAs(110)", "family": "metals on semiconductors and insulators", "design": {"substrate": "AlAs", "film": "Cs", "fit": 1}, "method": "One abrupt interface between two stoichiometric slabs in vacuum, at 0 K, with the film strained to the substrate. Each crystal was relaxed beforehand in r²SCAN+rVV10 in VASP. The learned potential PET-MAD ranked its faces and endings, and with D3 chose the arrangement, and but for a ferromagnet set the film's thinning and inner displacements and each slab's far face, which DFT holds as they are. r²SCAN+rVV10 in our DFT code (PAW, 480 eV, dipole correction) relaxed up to 6 Å on each side of the interface, and the same atoms of each slab alone, for up to three pairs of endings. The values are those of the pair with the highest work of separation less what its two cuts cost in the potential. Band edges are those of the unstrained bulk crystals in HSE06, plus any spin–orbit shift from r²SCAN in VASP, lined up by the atoms' potentials in each slab's middle, and followed to the interface along any field there.", "check_against_measurements": {"summary": "The barriers were compared with published measurements on 249 pairs, whatever face was measured and with a pair's two barriers related by its measured gap, and were 0.45 eV off for electrons and 0.53 for holes (root mean square), with the largest misses on wide gaps. Their differences between two substrates under one metal beat predicting none, though for electrons only narrowly without the gaps of over 5 eV, but those between two metals on one substrate didn't: they were 0.44 eV off against 0.38, though 70% of those measured at 0.2 eV or more had the right sign. The works were compared with those of 62 pairs, mostly from liquid drops on ceramics or glass and then raised by 28% (the median by which the solid metals' calculated surface energies exceed their liquids' measured surface tensions), and were 0.76 J/m² too high on average, most of all on nitrides, SiC and diamond, and their differences were worse than predicting none (1.04 against 0.54 J/m²). The dipole is unchecked. Where two metals' barriers were calculated to differ by 0.65 eV or more, the measured difference was typically a third of that, so a ranking of metals is the calculation's, and may not hold in real contacts. The 25 electron barriers that were calculated at 0.6 eV or less, with 1.5 eV or more for holes, were 0.5 eV too low on average. About a fifth of the library was added after this comparison: most of its magnets, ordered alloys and semimetals, every crystal of over 24 atoms, and those with Pr, Nd or a noble gas. Eleven electron barriers with those metals, seven of them Cr's, were then 0.77 eV off, or 0.43 without Cr on BN, which was 2.2 eV too low. Three more were stopped unfinished.", "properties": {"electron barrier": {"bar": "missed, with an error in a change of substrate of 0.63 eV, against a bar of 0.40 and 1.31 for predicting no change", "least_change_taken_as_resolved": "0.65 eV"}, "hole barrier": {"bar": "missed, with an error in a change of substrate of 0.80 eV, against a bar of 0.40 and 1.71 for predicting no change", "least_change_taken_as_resolved": "0.8 eV"}}, "failed": {"a barrier's change between two metals on one substrate": "an error of 0.44 eV, against a bar of 0.40 and 0.38 for predicting no change", "work of separation": "an error in a change of 1.04 J/m², against a bar of 0.45 and 0.54 for predicting no change"}}, "known_limit": "Against measurements of liquid metals on crystals with a gap, this method's works of separation did worse than predicting no change. They are those of ideal, clean faces, and can be many times the measured ones, above all on diamond, SiC and nitrides. Our DFT code often warns that a k-mesh, which is shifted off Γ, lacks the crystal's symmetry. For 107 bulk crystals with that warning, the HSE06 gaps were within 0.1 eV of VASP's. Its effect on the slabs is untested.", "warnings": ["Nothing tests whether the two crystals would react, or whether this interface could be grown. Other faces, endings or oxygen contents can give very different values."], "caution": "Some of these results are doubtful; see the notes after them.", "substrate": {"formula": "AlAs", "space_group": "F-43m", "lattice_lengths_A": [5.667, 5.667, 5.667], "face": "(110)", "cells_in_the_ending": 1, "outer_planes_before_relaxing": "AlAs, AlAs at 2.0 Å", "hse06_gap_eV": 1.98, "spin_orbit_coupling_included": true, "bare_ionisation_energy_eV": 5.74, "bare_electron_affinity_eV": 3.76}, "film": {"formula": "Cs", "space_group": "Im-3m", "lattice_lengths_A": [6.161, 6.161, 6.161], "face": "(110)", "cells_in_the_ending": 1, "outer_planes_before_relaxing": "Cs, Cs at 4.4 Å", "bare_work_function_eV": 2.16}, "fit": "6 cells of Cs(110) on 7 of AlAs(110), with [1-13] along [1-11], in 159.0 Å² and 144 atoms; the film is strained by +3.3% and −4.4% in the plane and +0.1% along its normal", "values": {"electron_barrier_eV": 0.45, "hole_barrier_eV": 1.53, "work_of_separation_J_per_m2": 0.69, "shortest_distance_across_A": 3.5, "interface_dipole_eV": -2.05}, "standard_errors": {}, "definitions": {"electron_barrier_eV": "The substrate's conduction edge less the Fermi level.", "hole_barrier_eV": "The Fermi level less the substrate's valence edge.", "work_of_separation_J_per_m2": "The energy to part the interface into two relaxed slabs, with the film still strained.", "shortest_distance_across_A": "The shortest distance between an atom of the substrate and one of the film.", "interface_dipole_eV": "How far joining raises the film's levels against the substrate's, from where a common vacuum level puts them."}, "search": ["the learned potential PET-MAD, with D3's dispersion, relaxed 32 placings, and has a work of separation of 0.61 J/m² for this one", "AlAs ends, before relaxing and in one cell of its face, in AlAs, AlAs at 2.0 Å"], "other_endings": [], "bonding": "shortest distance across 3.50 Å (Cs–As, the film's atom first); contacts within 1.17 times their covalent radii and 0.7 Å of both atoms' shortest: Cs–As 15.1 per nm² at 3.50–4.16 Å, Cs–Al 3.8 per nm² at 3.58–4.08 Å", "structure": {"cell_A": [[-8.015, 5.667, 0.0], [-12.022, -11.334, 0.0], [0.0, 0.0, 40.96]], "symbols": "Al As Al As Al As Al As Al As Al As Al As Al As Al As Al As Al As Al As Al As Al As Al As Al As Al As Al As Al As Al As Al As Al As Al As Al As Al As Al As Al As Al As Al As Al As Al As Al As Al As Al As Al As Al As Al As Al As Al As Al As Al As Al As Al As Al As Al As Al As Al As Al As Al As Al As Al As Al As Al As Al As Al As Al As Al As Al As Al As Al As Al As Al As Al As Cs Cs Cs Cs Cs Cs Cs Cs Cs Cs Cs Cs Cs Cs Cs Cs Cs Cs", "substrate_atoms": 126, "positions_from_the_learned_potential_A": [[-16.03, -6.1, 7.37], [-14.03, -1.59, 6.69], [-14.02, -2.82, 8.81], [-16.03, -4.24, 8.92], [-16.03, -5.68, 10.93], [-14.02, -1.44, 10.89], [-14.03, -2.83, 12.91], [-16.03, -4.25, 12.91], [-16.03, -5.67, 14.91], [-14.03, -1.42, 14.91], [-14.03, -2.83, 16.92], [-16.03, -4.25, 16.92], [-16.03, -5.67, 18.87], [-14.03, -1.42, 18.96], [-14.04, -2.83, 20.97], [-16.04, -4.25, 20.93], [-16.04, -6.4, 22.01], [-14.05, -1.54, 23.14], [-12.03, -6.1, 7.37], [-10.02, -1.59, 6.69], [-10.02, -2.82, 8.81], [-12.02, -4.24, 8.92], [-12.02, -5.68, 10.93], [-10.02, -1.44, 10.89], [-10.02, -2.83, 12.91], [-12.02, -4.25, 12.91], [-12.02, -5.67, 14.91], [-10.02, -1.42, 14.91], [-10.02, -2.83, 16.92], [-12.02, -4.25, 16.92], [-12.02, -5.68, 18.86], [-10.02, -1.42, 18.97], [-10.03, -2.81, 20.99], [-12.02, -4.23, 20.87], [-12.04, -6.1, 22.34], [-10.01, -1.56, 23.19], [-12.03, -0.43, 7.37], [-2.01, -1.59, 6.69], [-10.02, 2.85, 8.81], [-12.02, 1.43, 8.92], [-12.02, -0.01, 10.93], [-2.0, -1.44, 10.89], [-10.02, 2.83, 12.91], [-12.02, 1.42, 12.91], [-12.02, 0.0, 14.91], [-2.0, -1.42, 14.91], [-10.02, 2.83, 16.92], [-12.02, 1.42, 16.92], [-12.03, -0.01, 18.86], [-2.0, -1.42, 18.96], [-10.02, 2.86, 20.98], [-12.02, 1.42, 20.89], [-12.02, -0.44, 22.38], [-2.05, -1.53, 23.15], [-8.02, -6.1, 7.37], [-6.01, -1.59, 6.69], [-6.01, -2.82, 8.81], [-8.02, -4.24, 8.92], [-8.01, -5.68, 10.93], [-6.01, -1.44, 10.89], [-6.01, -2.83, 12.91], [-8.01, -4.25, 12.91], [-8.01, -5.67, 14.91], [-6.01, -1.42, 14.91], [-6.01, -2.83, 16.92], [-8.01, -4.25, 16.92], [-8.02, -5.68, 18.86], [-6.01, -1.42, 18.97], [-6.0, -2.82, 20.99], [-8.02, -4.22, 20.9], [-8.04, -6.22, 22.17], [-6.01, -1.52, 23.16], [-8.02, -0.43, 7.37], [-6.01, 4.08, 6.69], [-6.01, 2.85, 8.81], [-8.02, 1.43, 8.92], [-8.01, -0.01, 10.93], [-6.01, 4.22, 10.89], [-6.01, 2.83, 12.91], [-8.01, 1.42, 12.91], [-8.01, 0.0, 14.91], [-18.03, -7.08, 14.91], [-6.01, 2.83, 16.92], [-8.01, 1.42, 16.92], [-8.02, 0.0, 18.87], [-6.02, 4.24, 18.97], [-6.02, 2.85, 20.99], [-8.03, 1.43, 20.91], [-8.02, -0.66, 22.09], [-6.01, 4.09, 23.2], [-4.01, -0.43, 7.37], [-14.03, -7.25, 6.69], [-14.02, -8.49, 8.81], [-4.01, 1.43, 8.92], [-4.01, -0.01, 10.93], [-14.02, -7.11, 10.89], [-14.03, -8.5, 12.91], [-4.01, 1.42, 12.91], [-4.01, 0.0, 14.91], [-14.03, -7.08, 14.91], [-14.03, -8.5, 16.92], [-4.01, 1.42, 16.92], [-4.0, 0.01, 18.87], [-14.02, -7.09, 18.97], [-14.0, -8.48, 21.0], [-4.0, 1.44, 20.93], [-4.03, -0.67, 22.03], [-14.02, -7.19, 23.19], [-8.02, 5.24, 7.37], [-10.02, -7.25, 6.69], [-10.02, -8.49, 8.81], [-12.02, -9.91, 8.92], [-8.01, 5.65, 10.93], [-10.02, -7.11, 10.89], [-10.02, -8.5, 12.91], [-12.02, -9.92, 12.91], [-12.02, -11.33, 14.91], [-10.02, -7.08, 14.91], [-10.02, -8.5, 16.92], [-12.02, -9.92, 16.92], [-8.01, 5.66, 18.86], [-10.02, -7.1, 18.96], [-10.03, -8.5, 20.97], [-12.02, -9.93, 20.91], [-8.01, 5.2, 22.4], [-10.03, -7.21, 23.14], [-13.32, -2.07, 34.27], [-8.31, -7.26, 29.92], [-12.25, -2.04, 26.11], [-17.33, -5.85, 34.27], [-12.32, -11.04, 29.92], [-16.14, -4.21, 24.83], [-11.31, -6.79, 34.27], [-14.32, -6.32, 29.92], [-11.82, -7.23, 26.22], [-9.31, 1.71, 34.27], [-4.3, -3.49, 29.92], [-8.3, 1.63, 24.82], [-3.3, 0.76, 34.27], [-6.31, 1.24, 29.92], [-3.63, 1.43, 24.94], [-7.31, -3.01, 34.27], [-10.31, -2.54, 29.92], [-7.69, -3.97, 25.13]], "relaxed_positions_A": [[-16.03, -6.1, 7.37], [-14.03, -1.59, 6.69], [-14.02, -2.82, 8.81], [-16.03, -4.24, 8.92], [-16.03, -5.68, 10.93], [-14.02, -1.44, 10.89], [-14.03, -2.83, 12.91], [-16.03, -4.25, 12.91], [-16.03, -5.67, 14.91], [-14.03, -1.42, 14.91], [-14.03, -2.83, 16.92], [-16.03, -4.25, 16.92], [-16.03, -5.7, 18.91], [-14.01, -1.44, 18.94], [-14.07, -2.82, 21.0], [-16.04, -4.3, 20.95], [-16.05, -6.54, 21.92], [-14.02, -1.54, 23.16], [-12.03, -6.1, 7.37], [-10.02, -1.59, 6.69], [-10.02, -2.82, 8.81], [-12.02, -4.24, 8.92], [-12.02, -5.68, 10.93], [-10.02, -1.44, 10.89], [-10.02, -2.83, 12.91], [-12.02, -4.25, 12.91], [-12.02, -5.67, 14.91], [-10.02, -1.42, 14.91], [-10.02, -2.83, 16.92], [-12.02, -4.25, 16.92], [-12.02, -5.68, 18.89], [-10.02, -1.44, 18.95], [-9.97, -2.81, 21.01], [-12.01, -4.22, 20.88], [-12.01, -6.09, 22.4], [-9.99, -1.54, 23.17], [-12.03, -0.43, 7.37], [-2.01, -1.59, 6.69], [-10.02, 2.85, 8.81], [-12.02, 1.43, 8.92], [-12.02, -0.01, 10.93], [-2.0, -1.44, 10.89], [-10.02, 2.83, 12.91], [-12.02, 1.42, 12.91], [-12.02, 0.0, 14.91], [-2.0, -1.42, 14.91], [-10.02, 2.83, 16.92], [-12.02, 1.42, 16.92], [-12.02, -0.02, 18.9], [-1.99, -1.43, 18.94], [-10.03, 2.85, 21.0], [-12.04, 1.42, 20.91], [-12.0, -0.5, 22.35], [-2.04, -1.52, 23.14], [-8.02, -6.1, 7.37], [-6.01, -1.59, 6.69], [-6.01, -2.82, 8.81], [-8.02, -4.24, 8.92], [-8.01, -5.68, 10.93], [-6.01, -1.44, 10.89], [-6.01, -2.83, 12.91], [-8.01, -4.25, 12.91], [-8.01, -5.67, 14.91], [-6.01, -1.42, 14.91], [-6.01, -2.83, 16.92], [-8.01, -4.25, 16.92], [-8.01, -5.69, 18.91], [-6.02, -1.43, 18.94], [-6.03, -2.77, 21.04], [-7.99, -4.26, 20.93], [-8.0, -6.49, 21.91], [-5.99, -1.48, 23.22], [-8.02, -0.43, 7.37], [-6.01, 4.08, 6.69], [-6.01, 2.85, 8.81], [-8.02, 1.43, 8.92], [-8.01, -0.01, 10.93], [-6.01, 4.22, 10.89], [-6.01, 2.83, 12.91], [-8.01, 1.42, 12.91], [-8.01, 0.0, 14.91], [-18.03, -7.08, 14.91], [-6.01, 2.83, 16.92], [-8.01, 1.42, 16.92], [-8.02, -0.01, 18.9], [-6.03, 4.23, 18.95], [-6.0, 2.85, 21.01], [-8.03, 1.41, 20.91], [-7.97, -0.77, 22.0], [-6.04, 4.11, 23.19], [-4.01, -0.43, 7.37], [-14.03, -7.25, 6.69], [-14.02, -8.49, 8.81], [-4.01, 1.43, 8.92], [-4.01, -0.01, 10.93], [-14.02, -7.11, 10.89], [-14.03, -8.5, 12.91], [-4.01, 1.42, 12.91], [-4.01, 0.0, 14.91], [-14.03, -7.08, 14.91], [-14.03, -8.5, 16.92], [-4.01, 1.42, 16.92], [-4.01, -0.02, 18.91], [-14.01, -7.1, 18.94], [-14.05, -8.47, 21.0], [-4.01, 1.41, 20.93], [-4.03, -0.79, 21.94], [-14.01, -7.18, 23.17], [-8.02, 5.24, 7.37], [-10.02, -7.25, 6.69], [-10.02, -8.49, 8.81], [-12.02, -9.91, 8.92], [-8.01, 5.65, 10.93], [-10.02, -7.11, 10.89], [-10.02, -8.5, 12.91], [-12.02, -9.92, 12.91], [-12.02, -11.33, 14.91], [-10.02, -7.08, 14.91], [-10.02, -8.5, 16.92], [-12.02, -9.92, 16.92], [-8.02, 5.66, 18.9], [-10.03, -7.1, 18.94], [-9.98, -8.47, 21.0], [-12.02, -9.9, 20.91], [-8.03, 5.2, 22.39], [-10.01, -7.17, 23.16], [-12.96, -2.22, 34.44], [-7.95, -7.41, 30.08], [-12.08, -2.37, 25.98], [-16.96, -6.0, 34.44], [-11.96, -11.19, 30.08], [-16.1, -4.25, 24.67], [-10.95, -6.94, 34.44], [-13.96, -6.47, 30.08], [-11.92, -7.85, 26.02], [-8.95, 1.56, 34.44], [-3.94, -3.63, 30.08], [-8.35, 1.56, 24.78], [-2.94, 0.62, 34.44], [-5.94, 1.09, 30.08], [-3.87, 1.44, 24.73], [-6.95, -3.16, 34.44], [-9.95, -2.69, 30.08], [-7.79, -4.16, 24.7]], "largest_force_eV_per_A": 0.053}, "notes_on_the_results": {"warnings": ["The interface has rearranged, moving an atom of Al in AlAs by 1.3 Å and an atom of Cs in Cs by 2.2 Å. The work includes that, and another search could end elsewhere."]}, "run_times": ["structure search with the learned potential PET-MAD and D3 (144 atoms): 258 s on 16 vCPUs (AMD EPYC).", "r²SCAN+rVV10 potentials and edges of a bulk crystal in our DFT code (2 atoms): 4 s on 16 vCPUs (AMD EPYC).", "HSE06 band edges of a bulk crystal in our DFT code (2 atoms): 6 s on 16 vCPUs (AMD EPYC).", "r²SCAN+rVV10 relaxation of a slab in our DFT code, 3 runs (18 to 144 atoms): 32 to 3,656 s each on 16 vCPUs (AMD EPYC).", "r²SCAN+rVV10 single point of a slab in our DFT code, 2 runs (18 to 144 atoms): 40 to 1,749 s each on 16 vCPUs (AMD EPYC).", "r²SCAN+rVV10 relaxation of a slab in our DFT code (126 atoms): 65 s on 16 vCPUs (AMD EPYC).", "r²SCAN+rVV10 single point of a slab in our DFT code (126 atoms): 110 s on 16 vCPUs (AMD EPYC)."]}